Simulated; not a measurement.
{"reaction": "RhCl(CO)2 + SiF2 → Rh(SiClF2)(CO)2", "what": "Insertion in the gas: SiF2 inserts into the Rh–Cl bond.", "about": "One reaction of two uncharged molecules in the gas. The first is a precursor for atomic layer or chemical vapour deposition, a fragment of one or the product of its earlier exchanges, and the other a co-reactant, etchant, by-product or radical that it may meet. Such reactions run where doses overlap, and are only analogues of those on a surface. The reaction was listed by rule, so the same pair may react faster in another way, and its molecules may never have been made. Each is taken as a monomer, though some, such as BH3 and many of Al's, dimerise. Formulas show which atoms are joined, and no multiple bonds.", "method": {"program": "PySCF 2.15.1, in Gaussian basis sets with density fitting. Elements beyond Kr have scalar-relativistic core potentials, and lighter ones no relativity.", "search": "The learned potential OrbMol-v2 searched each molecule's shapes, conformers and spins. It sought the path from random guesses with the bonds half made, and by drawing the free molecules together, and followed each saddle down on both sides. Isomers of one complex are taken to interconvert freely.", "structures": "The lowest few forms of each molecule and the lowest path's saddles were relaxed in ωB97X-D3(BJ), in def2-TZVP with def2-SVP on C and H. So were that path's intermediates, and the reactants' complex and the deepest one where the potential binds them by over 34 kJ/mol, in one whole spin. That functional also gave the harmonic vibrations (by finite differences), the dipoles, the Mayer bond orders and the Hirshfeld charges, whose free atoms are spherical, spin-restricted Hartree–Fock ones.", "energies": "Single points on those structures in def2-TZVPD, with no counterpoise correction. ωB97M-V is the main method, and each molecule has the spin that is lowest in it. Open shells are unrestricted, and so is a singlet saddle, pair's complex or molecule with a partly filled d shell, where ωB97X-D3(BJ) finds that lower. Those states were tested for stability only in that functional, from which the others start. The d⁰ molecules of Cr, Ru and Os were tested too, unless a doubt says otherwise, but are taken as open shells only where all four functionals prefer that by 8 kJ/mol or more, since exact exchange favours it. Other singlet molecules are restricted and untested. r²SCAN has no exact exchange, and usually puts barriers too low. Spin–orbit coupling is left out, but for the levels of free O, OH and halogen atoms, which are from separate first-order PBE0 runs in our DFT code.", "CCSD(T)": "On restricted Hartree–Fock orbitals with a frozen core, in def2-TZVPP, plus MP2's change on going to def2-QZVPP. It isn't extrapolated to a complete basis. Transition metals' outer s and p shells, and the d shells of Ga to Br and In to I, are correlated in these valence bases with no counterpoise correction, which overbinds their saddles and complexes (by up to 26 kJ/mol, or 39%, in a few tests in MP2).", "thermal_terms": "Ideal gases at 1 bar, of rigid rotors with unscaled harmonic vibrations, each in one conformer. The entropy of modes under about 100 cm⁻¹ is damped by Grimme's formula. All the methods share these terms.", "rates": "Transition-state theory from the free reactants over each saddle, with Eckart's tunnelling. That is in series with their meeting, as hard spheres 5 Å across, and with the products' parting, by detailed balance with such a meeting (or for a single product, with its falling apart at kT/h). They're forward rates, in the limit of high pressure, with any complex in a steady state. An error of 10 kJ/mol changes one eightfold at 300 °C. The shared entropies' error can be tenfold too, and isn't in the spread."}, "known_errors": ["Against measurements on small molecules, ωB97M-V missed three of our five marks. Its reaction enthalpies are off by 7 kJ/mol on average (8%) in 27 cases with no transition metal, which passed, and by 20 (24%) in 14 with one, which missed. Its 16 rates of abstraction are off threefold on average, which passed. Its 12 other rates are off twentyfold, and their changes between like cases by 106%, which missed. The worst are its only two of transition metals: Ti(NMe2)4 with NH3 is ten million times too slow, for no known reason, and Fe(CO)4 with H2, which changes spin, 20,000 times too fast. Its 20 activation energies are off by 7 kJ/mol (42%), which missed. In that order CCSD(T), which lacks that Ti case, is off by 6%, 16%, elevenfold, eightfold and 21%. Four more cases have no calculated rate. Nearly all the rates are of silanes and germanes, and none is of Mo, W, Ru, Rh or Ir, nor of an exchange between centres, a silylation, an addition to an oxo or a transfer of O.", "In 47 random cases with a rate, most of them small, a separate search from other random starts gave one over ten times higher in 1 (2%), by 300,000 times, and over ten times lower in 2.", "DFT refines only the potential's lowest saddle for a stage, unless that fails. "], "molecules": {"RhCl(CO)2": {"spin": "singlet", "reacting_bonds": ["Rh–Cl 2.24 Å, order 0.84"], "charges_e": ["Rh +0.27"], "dipole_D": 3.4, "symmetry_number": 1}, "SiF2": {"spin": "singlet", "dipole_D": 1.09, "symmetry_number": 2}, "Rh(SiClF2)(CO)2": {"spin": "singlet", "reacting_bonds": ["Rh–Si 2.22 Å, order 1.12", "Si–Cl 2.05 Å, order 1.16"], "charges_e": ["Rh +0.10", "Si +0.32"], "dipole_D": 4.35, "symmetry_number": 1}}, "the_parted_bond_in_the_product": "Rh–Cl 3.51 Å, order 0.05", "reaction_enthalpy_at_298_K_kJ_mol": {"ωB97M-V": -219.4, "PW6B95-D3(BJ)": -225.3, "PBE0-D3(BJ)": -233.0, "r²SCAN-D4": -237.5, "CCSD(T)": -227.8, "range": "18.1 kJ/mol, 8% of their mean size", "signs": "agree"}, "of_which_zero_point_kJ_mol": 6.5, "reaction_entropy_at_298_K_J_mol_K": -164.4, "ωB97M-V_reaction_free_energy_at_1_bar_kJ_mol": {"100 °C": -157.6, "200 °C": -140.6, "300 °C": -123.8, "400 °C": -107.1}, "paths": [{"whole_spin": "singlet", "tries": 64, "path": "The lowest found. A lower one may exist.", "stages": [{"no_barrier": "On the potential the free reactants can fall together into an intermediate with both the old and the new bonds with no barrier. ωB97X-D3(BJ) single points at 24 places on that approach, from +1 to -254 kJ/mol over those molecules in their lowest spins, show none over 4 kJ/mol, though one between two of them wouldn't show, and that functional and basis tend to bind more than ωB97M-V does."}, {"saddle_between": "an intermediate with both the old and the new bonds and the product, by descents in DFT", "imaginary_mode_cm-1": "109i", "enthalpy_over_the_free_reactants_at_298_K_kJ_mol": {"ωB97M-V": -172.3, "PW6B95-D3(BJ)": -179.5, "PBE0-D3(BJ)": -189.2, "r²SCAN-D4": -200.4, "CCSD(T)": -179.9, "range": "28.1 kJ/mol, 15% of their mean size", "signs": "agree"}, "of_which_zero_point_kJ_mol": 4.3, "entropy_at_298_K_J_mol_K": -176.1, "parting": ["Rh–Cl 2.87 Å, order 0.21"], "forming": ["Rh–Si 2.18 Å, order 1.14", "Si–Cl 2.08 Å, order 1.02"], "other_bonds_between_the_two": ["C–Si 2.71 Å, order 0.17"], "charge_on_the_first_reactants_atoms_e": 0.01, "structure_Å": "Rh 0.00 0.00 0.00; C -0.59 1.56 0.73; O -0.99 2.57 1.12; C 0.29 -0.04 -2.01; O 0.61 0.25 -3.05; Cl 2.04 -1.76 0.98; F 2.98 1.09 0.81; Si 1.72 0.27 1.31; F 1.67 0.53 2.87"}], "lowest_complexes_found": [{"what": "an intermediate with both the old and the new bonds", "enthalpy_over_the_free_reactants_at_298_K_kJ_mol": {"ωB97M-V": -207.0, "PW6B95-D3(BJ)": -211.8, "PBE0-D3(BJ)": -219.0, "r²SCAN-D4": -223.7, "range": "16.7 kJ/mol, 8% of their mean size", "signs": "agree"}, "entropy_at_298_K_J_mol_K": -174.9, "parting": ["Rh–Cl 2.47 Å, order 0.37"], "forming": ["Rh–Si 2.23 Å, order 0.93", "Si–Cl 2.17 Å, order 0.86"], "charge_on_the_first_reactants_atoms_e": 0.01}, {"what": "the reactants' complex", "enthalpy_over_the_free_reactants_at_298_K_kJ_mol": {"ωB97M-V": -151.6, "PW6B95-D3(BJ)": -150.0, "PBE0-D3(BJ)": -157.6, "r²SCAN-D4": -164.7, "range": "14.7 kJ/mol, 9% of their mean size", "signs": "agree"}, "entropy_at_298_K_J_mol_K": -174.4, "parting": ["Rh–Cl 2.32 Å, order 0.86"], "forming": ["Rh–Si 2.16 Å, order 1.34", "Si–Cl 4.49 Å, order 0.09"], "charge_on_the_first_reactants_atoms_e": -0.06}]}], "rates": {"°C": [100, 200, 300, 400], "log10_rate_constant_cm3_per_molecule_and_s": {"ωB97M-V": [-9.5, -9.5, -9.4, -9.4], "PW6B95-D3(BJ)": [-9.5, -9.5, -9.4, -9.4], "PBE0-D3(BJ)": [-9.5, -9.5, -9.4, -9.4], "r²SCAN-D4": [-9.5, -9.5, -9.4, -9.4], "CCSD(T)": [-9.5, -9.5, -9.4, -9.4], "range": [0.0, 0.0, 0.0, 0.0]}, "ωB97M-V_log10_chance_per_collision": [0.0, 0.0, 0.0, 0.0], "ωB97M-V_limited_at_300_°C_by": "the reactants' meeting, so this is only a ceiling, and the need to line up can make the real rate far lower", "ωB97M-V_tunnelling_factor_at_the_highest_saddle": [1.0, 1.0, 1.0, 1.0]}, "doubts": ["A single product has to lose its energy in collisions, so at a reactor's low pressure the rate can be far lower, or the product may fall apart in another way.", "Some of these results are doubtful; see the notes after them."], "notes_on_the_results": {"doubts": ["Its highest saddle lies below the free reactants in electronic energy, where transition-state theory overstates the rate."]}, "run_times": ["search over shapes, conformers and spins, with the learned potential OrbMol-v2, 3 runs (3 to 9 atoms): 10 to 41 s each on 4 vCPUs (AMD EPYC, Intel Xeon).", "ωB97X-D3(BJ) relaxations and vibrations, and single points in four functionals, in PySCF (6 atoms): 1,873 s on 16 vCPUs (AMD EPYC).", "ωB97X-D3(BJ) relaxations and vibrations, and single points in four functionals, in PySCF (3 atoms): 40 s on 4 vCPUs (AMD EPYC).", "ωB97X-D3(BJ) relaxations and vibrations, and single points in four functionals, in PySCF (9 atoms): 973 s on 8 vCPUs (AMD EPYC).", "search for a reaction's path, with the learned potential OrbMol-v2 (9 atoms): 80 s on 16 vCPUs (Intel Xeon).", "ωB97X-D3(BJ) single points along a path, in PySCF (9 atoms): 613 s on 8 vCPUs (AMD EPYC).", "ωB97X-D3(BJ) saddle search and vibrations, and single points in four functionals, in PySCF (9 atoms): 1,613 s on 8 vCPUs (AMD EPYC).", "ωB97X-D3(BJ) relaxation of a complex, its vibrations, and single points in four functionals, in PySCF, 2 runs (9 atoms): 738 to 812 s each on 8 vCPUs (AMD EPYC).", "CCSD(T) in a triple-zeta basis, and MP2 in that and a quadruple-zeta one, in PySCF, 2 runs (9 atoms): 2,455 to 2,951 s each on 16 vCPUs (AMD EPYC).", "CCSD(T) in a triple-zeta basis, and MP2 in that and a quadruple-zeta one, in PySCF (6 atoms): 564 s on 8 vCPUs (AMD EPYC).", "CCSD(T) in a triple-zeta basis, and MP2 in that and a quadruple-zeta one, in PySCF (3 atoms): 43 s on 4 vCPUs (AMD EPYC)."]}